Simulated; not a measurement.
{"formula": "ScNb2B4", "space_group": "Immm", "property": "orbital make-up of the electronic states", "method": {"name": "r²SCAN, with Löwdin's projections of the states", "program": "our DFT code", "known_error": "In our tests on 61 crystals, our DFT code and VASP agreed within 0.05 eV on a centre and 1 point on a share nine times in ten, but another choice of orbitals often changes a share by 10 to 60% of itself, and typically moves a centre by 0.1 eV, or by 0.3 for an early metal's d and 0.7 for a metal's p."}, "notes": ["Our DFT code projects the states on free atoms' orbitals, made orthogonal by Löwdin's method, and our own script averages over energy, so counts and shares are approximate.", "A shell's centre is the mean energy of the middle 80% of its filled states, over all its element's atoms, and its marks are the means around their 10% and 90% points. Its count includes its share of the bonds, so a formally empty shell has one too.", "Energies are from the Fermi level, and states are counted down to −17 eV. A shell may have gaps between its marks, so its centre is a mean and needn't be a level. Weight in a distant band can pull a mark far out, and the centre too.", "Densities of states are of both spins, and are converged to about 5%, except beside narrow peaks and in dips. Those at the Fermi level are averaged over about 0.1 eV, so beside a steep edge they take in its tail.", "The rest of the states lies in shells that aren't named, such as most elements' outer s, or in no orbital, as between the atoms. Most metals' empty p shells aren't projected on, so their neighbours' counts and shares take in part of that weight.", "The d shell of Sc is wide enough to take in part of the neighbours' states, so its weight in the filled states and at the Fermi level can be too high."], "values": {"filled_shells": {"Sc 3d": {"electrons_per_atom": 1.9, "centre_eV": -2.82, "lower_mark_eV": -8.4, "upper_mark_eV": -0.5}, "Nb 4d": {"electrons_per_atom": 4.0, "centre_eV": -2.66, "lower_mark_eV": -6.5, "upper_mark_eV": -0.7}, "B 2p": {"electrons_per_atom": 2.5, "centre_eV": -3.89, "lower_mark_eV": -8.2, "upper_mark_eV": -1.5}}, "states_at_the_fermi_level_per_eV_per_atom": 0.23, "mean_states_per_eV_per_atom_in_ranges_from_the_fermi_level": {"−1.5 to 0 eV": 0.39, "−0.3 to 0 eV": 0.26, "0 to 0.3 eV": 0.21, "0 to 1.5 eV": 0.21}, "shares_at_the_fermi_level_percent": {"Nb 4d": 59, "Sc 3d": 22, "B 2p": 16, "the rest": 3}, "states_at_the_fermi_level_per_eV_per_atom_of_its_element": {"Sc 3d": 0.35, "Nb 4d": 0.47, "B 2p": 0.065}}, "structure": {"cell": {"a": 3.13, "b": 3.384, "c": 14.198}, "sites": [["Sc", "2a", 0, 0, 0], ["Nb", "4j", 0.5, 0, 0.185], ["B", "4i", 0, 0, 0.4355], ["B", "4j", 0.5, 0, 0.3673]], "relaxed_in": "r²SCAN", "starting_structure": "a guess, made by putting other elements into another crystal's structure, and relaxing or resizing it with learned potentials"}, "ground_state": {"method": "r²SCAN", "program": "our DFT code", "energy_above_hull_meV_per_atom": 11, "magnetic_order": "none"}, "notes_on_the_results": {"notes": ["Within 1.5 eV of the Fermi level the density of states, per eV and atom and averaged over about 0.1 eV, is highest (0.72) at −1.25 eV. Within 1.5 eV of the Fermi level it is lowest (0.16) at +0.40 eV."]}, "run_times": {"this_property": ["Our DFT code, r²SCAN single point with density of states (7 atoms, 12×12×12 k-mesh, 21×21×21 k-mesh for the density of states): 21 s on 16 vCPUs (AMD EPYC)."]}}